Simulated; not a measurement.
{"material": "I4/mmm Ba₂ZnN₂(110) on Pn-3m Cu₂O(110)", "family": "junctions of semiconductors and insulators", "design": {"substrate": "Cu2O", "film": "Ba2ZnN2", "fit": 1}, "method": "One abrupt interface between two stoichiometric slabs in vacuum, at 0 K, with the film strained to the substrate. Indices are on the axes of each space group's standard setting. Each crystal was relaxed beforehand in r²SCAN+rVV10 in VASP. The learned potential PET-MAD ranked its faces and endings, and with D3 chose the arrangement, and but for magnetic metals and some other magnets set the film's thinning and inner displacements and each slab's far face, which DFT holds as they are. r²SCAN+rVV10 in our DFT code (PAW, 480 eV, dipole correction) relaxed up to 6 Å on each side of the interface, and the same atoms of each slab alone, for up to three pairs of endings. The values are those of the pair with the highest work of separation less the cost of its two cuts, which is the potential's less what the bare slabs gain in DFT. Band edges are those of the unstrained bulk crystals in HSE06, plus any spin–orbit shift from r²SCAN in VASP, lined up by the atoms' potentials in each slab's middle, and followed to the interface along any field there.", "check_against_measurements": {"summary": "The valence offsets were compared with published measurements on 103 pairs, whatever face was measured, and the conduction offsets on 40, many of them derived from measured gaps. They were 0.91 and 0.93 eV off (root mean square). Half of the valence offsets were within 0.38 eV, but 19 missed by over 1 eV, and the worst by 3.9 eV. Sorted afterwards, those with a face that is said to be made neutral by a partly filled plane, or with a warning of a field, did no better than predicting no change, and those with a gap of over 6 eV were about 1.2 eV off. The work and the dipole are unchecked. About a fifth of the library was added after this comparison: most of its magnets, ordered alloys and semimetals, every crystal of over 24 atoms, and those with Pr, Nd or a noble gas.", "properties": {"valence offset": {"bar": "missed, with a mean error in a change of 0.92 eV, against a bar of 0.35 and 1.76 for predicting no change", "least_change_taken_as_resolved": "0.95 eV"}, "conduction offset": {"bar": "missed, with a mean error in a change of 0.70 eV, against a bar of 0.35 and 1.42 for predicting no change", "least_change_taken_as_resolved": "0.95 eV"}}}, "known_limit": "Our DFT code often warns that a k-mesh, which is shifted off Γ, lacks the crystal's symmetry. For 107 bulk crystals with that warning, the HSE06 gaps were within 0.1 eV of VASP's. Its effect on the slabs is untested.", "warnings": ["Nothing tests how far the two crystals would react in time, or whether this interface could be grown. Other faces, endings or oxygen contents can give very different values."], "caution": "Some of these results are doubtful; see the notes after them.", "substrate": {"formula": "Cu2O", "space_group": "Pn-3m", "lattice_lengths_A": [4.24, 4.24, 4.24], "face": "(110)", "cells_in_the_ending": 1, "outer_planes_before_relaxing": "Cu, Cu₂O₂ at 1.5 Å, Cu₂ at 3.0 Å (the cut goes through a plane of Cu₂, and leaves it partly filled, with Cu)", "on_the_relaxed_bare_face": "each element's outermost atom lies at a depth of 0.0 Å for Cu and 0.3 Å for O", "hse06_gap_eV": 1.95, "r2scan_rvv10_gap_without_spin_orbit_coupling_eV": 0.79, "spin_orbit_coupling_included": true, "bare_ionisation_energy_eV": 5.37, "bare_electron_affinity_eV": 3.42}, "film": {"formula": "Ba2ZnN2", "space_group": "I4/mmm", "lattice_lengths_A": [4.146, 4.146, 12.914], "face": "(110)", "cells_in_the_ending": 1, "outer_planes_before_relaxing": "Ba₂ZnN₂, Ba₂ZnN₂ at 2.9 Å", "on_the_relaxed_bare_face": "each element's outermost atom lies at a depth of 0.0 Å for Ba, 0.0 Å for Zn and 0.1 Å for N", "note": "The lattice lengths are the unstrained crystal's, and the bare levels the strained film's.", "hse06_gap_eV": 1.18, "r2scan_rvv10_gap_without_spin_orbit_coupling_eV": 0.67, "spin_orbit_coupling_included": true, "bare_ionisation_energy_eV": 3.3, "bare_electron_affinity_eV": 2.12}, "fit": "2 cells of Ba₂ZnN₂(110) on 3 of Cu₂O(110), with [1-10] along [1-10], in 76.3 Å² and 224 atoms; the film is strained by +2.3% and −1.5% in the plane and +0.2% along its normal", "values": {"valence_offset_eV": 0.54, "conduction_offset_eV": -0.23, "work_of_separation_J_per_m2": 1.87, "shortest_distance_across_A": 1.86, "interface_dipole_eV": -1.53, "alignment": "straddling (type I), with the lower conduction edge in Ba₂ZnN₂ and the higher valence edge in Ba₂ZnN₂"}, "standard_errors": {}, "definitions": {"valence_offset_eV": "The film's valence edge less the substrate's.", "conduction_offset_eV": "The film's conduction edge less the substrate's.", "work_of_separation_J_per_m2": "The energy to part the interface into two relaxed slabs, with the film still strained.", "shortest_distance_across_A": "The shortest distance between an atom of the substrate and one of the film.", "interface_dipole_eV": "How far joining raises the film's levels against the substrate's, from where a common vacuum level puts them."}, "search": ["the learned potential PET-MAD, with D3's dispersion, relaxed 32 placings, and has a work of separation of 1.95 J/m² for this one", "Cu₂O ends, before relaxing and in one cell of its face, in Cu, Cu₂O₂ at 1.5 Å, Cu₂ at 3.0 Å (the cut goes through a plane of Cu₂, and leaves it partly filled, with Cu)", "Ba₂ZnN₂ ends, before relaxing and in one cell of its face, in Ba₂ZnN₂, Ba₂ZnN₂ at 2.9 Å"], "other_endings": [], "bonding": "shortest distance across 1.86 Å (N–Cu, the film's atom first); contacts within 1.17 times their covalent radii and 0.7 Å of both atoms' shortest: N–Cu 3.9 per nm² at 1.86–1.88 Å, Zn–Cu 2.6 per nm² at 2.38–2.42 Å, Ba–O 5.2 per nm² at 2.69–2.93 Å, Ba–Cu 2.6 per nm² at 3.55 Å", "structure": {"cell_A": [[0.0, 5.996, 0.0], [-12.719, 0.0, 0.0], [0.0, 0.0, 60.48]], "symbols": "Cu Cu Cu O O Cu Cu Cu Cu O O Cu Cu Cu Cu O O Cu Cu Cu Cu O O Cu Cu Cu Cu O O Cu Cu Cu Cu O O Cu Cu Cu Cu O O Cu Cu Cu Cu O O Cu Cu Cu Cu O O Cu Cu Cu Cu O O Cu Cu Cu Cu O O Cu Cu Cu Cu O O Cu Cu Cu Cu O O Cu Cu Cu Cu O O Cu Cu Cu Cu O O Cu Cu Cu Cu O O Cu Cu Cu Cu O O Cu Cu Cu Cu O O Cu Cu Cu Cu O O Cu Cu Cu Cu O O Cu Cu Cu Cu O O Cu Cu Cu Cu O O Cu Cu Cu Cu O O Cu Cu Cu Cu O O Cu Ba Ba Zn N N Ba Ba Zn N N Ba Ba Zn N N Ba Ba Zn N N Ba Ba Zn N N Ba Ba Zn N N Ba Ba Zn N N Ba Ba Zn N N Ba Ba Zn N N Ba Ba Zn N N Ba Ba Zn N N Ba Ba Zn N N Ba Ba Zn N N Ba Ba Zn N N Ba Ba Zn N N Ba Ba Zn N N", "substrate_atoms": 144, "positions_from_the_learned_potential_A": [[-6.66, 3.0, 7.73], [-5.12, 4.6, 8.55], [-5.12, 1.41, 8.54], [-8.43, 3.0, 8.38], [-6.23, 0.0, 8.41], [-7.34, 0.0, 9.86], [-7.56, 3.0, 10.05], [-5.24, 1.52, 11.4], [-5.24, 4.49, 11.4], [-8.43, 0.01, 11.36], [-6.33, 3.0, 11.43], [-7.42, 3.0, 12.88], [-7.42, 0.0, 12.88], [-5.3, 4.5, 14.38], [-5.3, 1.5, 14.38], [-8.48, 3.0, 14.38], [-6.36, 0.0, 14.38], [-7.42, 0.0, 15.88], [-7.42, 3.0, 15.88], [-5.3, 1.5, 17.38], [-5.3, 4.5, 17.38], [-8.48, 0.0, 17.38], [-6.36, 3.0, 17.38], [-7.42, 3.0, 18.88], [-7.42, 0.0, 18.88], [-5.3, 4.5, 20.38], [-5.3, 1.5, 20.38], [-8.48, 3.0, 20.38], [-6.36, 0.0, 20.38], [-7.42, 0.0, 21.88], [-7.42, 3.0, 21.88], [-5.3, 1.5, 23.38], [-5.3, 4.5, 23.38], [-8.48, 0.0, 23.38], [-6.36, 3.0, 23.38], [-7.42, 3.0, 24.87], [-7.42, 0.0, 24.87], [-5.3, 4.51, 26.39], [-5.29, 1.5, 26.39], [-8.46, 3.0, 26.36], [-6.38, 0.01, 26.4], [-7.44, 5.99, 27.92], [-7.38, 3.0, 27.82], [-5.27, 1.5, 29.16], [-5.26, 4.5, 29.16], [-8.54, 5.99, 29.39], [-6.33, 3.0, 29.3], [-7.86, 2.96, 30.46], [-2.42, 3.0, 7.73], [-0.88, 4.6, 8.55], [-0.88, 1.41, 8.54], [-4.19, 3.0, 8.38], [-1.99, 0.0, 8.41], [-3.1, 0.0, 9.86], [-3.32, 3.0, 10.05], [-1.0, 1.52, 11.4], [-1.0, 4.49, 11.4], [-4.19, 0.01, 11.36], [-2.09, 3.0, 11.43], [-3.18, 3.0, 12.88], [-3.18, 0.0, 12.88], [-1.06, 4.5, 14.38], [-1.06, 1.5, 14.38], [-4.24, 3.0, 14.38], [-2.12, 0.0, 14.38], [-3.18, 0.0, 15.88], [-3.18, 3.0, 15.88], [-1.06, 1.5, 17.38], [-1.06, 4.5, 17.38], [-4.24, 0.0, 17.38], [-2.12, 3.0, 17.38], [-3.18, 3.0, 18.88], [-3.18, 0.0, 18.88], [-1.06, 4.5, 20.38], [-1.06, 1.5, 20.38], [-4.24, 3.0, 20.38], [-2.12, 0.0, 20.38], [-3.18, 0.0, 21.88], [-3.18, 3.0, 21.88], [-1.06, 1.5, 23.38], [-1.06, 4.5, 23.38], [-4.24, 0.0, 23.38], [-2.12, 3.0, 23.38], [-3.18, 3.0, 24.87], [-3.18, 0.0, 24.87], [-1.1, 4.51, 26.32], [-1.09, 1.5, 26.32], [-4.22, 3.0, 26.39], [-2.17, 0.0, 26.4], [-3.23, 0.01, 27.92], [-3.21, 3.0, 27.95], [-1.11, 1.54, 29.1], [-1.11, 4.46, 29.1], [-4.23, 0.01, 29.49], [-2.15, 3.0, 29.45], [-2.56, 0.02, 30.54], [-10.9, 3.0, 7.73], [-9.35, 4.6, 8.55], [-9.36, 1.41, 8.54], [-12.67, 3.0, 8.38], [-10.47, 0.0, 8.41], [-11.58, 0.0, 9.86], [-11.8, 3.0, 10.05], [-9.48, 1.52, 11.4], [-9.48, 4.49, 11.4], [-12.67, 0.01, 11.36], [-10.57, 3.0, 11.43], [-11.66, 3.0, 12.88], [-11.66, 0.0, 12.88], [-9.54, 4.5, 14.38], [-9.54, 1.5, 14.38], [0.0, 3.0, 14.38], [-10.6, 0.0, 14.38], [-11.66, 0.0, 15.88], [-11.66, 3.0, 15.88], [-9.54, 1.5, 17.38], [-9.54, 4.5, 17.38], [0.0, 0.0, 17.38], [-10.6, 3.0, 17.38], [-11.66, 3.0, 18.88], [-11.66, 0.0, 18.88], [-9.54, 4.5, 20.38], [-9.54, 1.5, 20.38], [0.0, 3.0, 20.38], [-10.6, 0.0, 20.38], [-11.66, 0.0, 21.88], [-11.66, 3.0, 21.88], [-9.54, 1.5, 23.38], [-9.54, 4.5, 23.38], [0.0, 0.0, 23.38], [-10.6, 3.0, 23.38], [-11.66, 3.0, 24.87], [-11.66, 0.0, 24.87], [-9.49, 4.5, 26.3], [-9.49, 1.51, 26.3], [-0.04, 3.0, 26.34], [-10.5, 0.01, 26.27], [-11.65, 0.0, 27.67], [-11.71, 3.0, 27.85], [-9.62, 1.48, 29.16], [-9.61, 4.49, 29.16], [-0.08, 0.0, 29.05], [-10.68, 2.99, 29.35], [-11.56, 0.02, 30.46], [-2.34, 0.05, 52.75], [-4.6, 3.02, 52.75], [-6.65, 0.03, 52.74], [-4.84, 0.18, 52.61], [-2.1, 2.88, 52.61], [-2.24, 3.03, 49.84], [-4.69, 0.03, 49.84], [-6.65, 3.03, 49.92], [-4.84, 3.13, 49.93], [-2.1, 5.94, 49.93], [-2.27, 0.05, 46.92], [-4.67, 3.01, 46.92], [-6.65, 0.03, 46.92], [-4.84, 0.18, 46.92], [-2.1, 2.9, 46.92], [-2.27, 3.05, 43.98], [-4.67, 0.01, 43.98], [-6.65, 3.03, 43.98], [-4.84, 3.18, 43.98], [-2.1, 5.9, 43.98], [-2.27, 0.05, 41.04], [-4.67, 3.01, 41.04], [-6.65, 0.03, 41.04], [-4.84, 0.18, 41.04], [-2.1, 2.9, 41.04], [-2.27, 3.05, 38.11], [-4.67, 0.01, 38.11], [-6.65, 3.03, 38.11], [-4.84, 3.18, 38.1], [-2.1, 5.9, 38.11], [-2.26, 0.04, 35.19], [-4.62, 3.04, 35.29], [-6.66, 0.03, 35.18], [-4.85, 0.15, 35.21], [-2.04, 2.95, 35.17], [-2.49, 3.04, 32.11], [-4.86, 0.02, 32.42], [-6.61, 3.09, 32.48], [-4.86, 3.32, 32.69], [-2.2, 0.02, 32.38], [-8.7, 3.04, 52.75], [-10.96, 0.02, 52.75], [-0.29, 3.03, 52.74], [-11.2, 3.18, 52.61], [-8.46, 5.88, 52.61], [-8.6, 0.04, 49.84], [-11.05, 3.03, 49.84], [-0.29, 0.03, 49.92], [-11.2, 0.13, 49.93], [-8.46, 2.94, 49.93], [-8.62, 3.05, 46.92], [-11.03, 0.01, 46.92], [-0.29, 3.03, 46.92], [-11.2, 3.18, 46.92], [-8.46, 5.9, 46.92], [-8.62, 0.05, 43.98], [-11.03, 3.01, 43.98], [-0.29, 0.03, 43.98], [-11.2, 0.18, 43.98], [-8.46, 2.9, 43.98], [-8.62, 3.05, 41.04], [-11.03, 0.01, 41.04], [-0.29, 3.03, 41.04], [-11.2, 3.18, 41.04], [-8.46, 5.9, 41.04], [-8.62, 0.05, 38.11], [-11.03, 3.01, 38.11], [-0.29, 0.03, 38.11], [-11.2, 0.18, 38.1], [-8.46, 2.9, 38.11], [-8.63, 3.01, 35.12], [-11.02, 0.01, 35.12], [-0.24, 3.02, 35.07], [-11.14, 3.08, 35.03], [-8.47, 5.94, 35.06], [-8.64, 5.99, 32.09], [-11.03, 3.01, 32.01], [-0.38, 0.02, 32.35], [-11.24, 0.03, 32.29], [-8.45, 2.92, 32.24]], "relaxed_positions_A": [[-6.66, 3.0, 7.73], [-5.12, 4.6, 8.55], [-5.12, 1.41, 8.54], [-8.43, 3.0, 8.38], [-6.23, 0.0, 8.41], [-7.34, 0.0, 9.86], [-7.56, 3.0, 10.05], [-5.24, 1.52, 11.4], [-5.24, 4.49, 11.4], [-8.43, 0.01, 11.36], [-6.33, 3.0, 11.43], [-7.42, 3.0, 12.88], [-7.42, 0.0, 12.88], [-5.3, 4.5, 14.38], [-5.3, 1.5, 14.38], [-8.48, 3.0, 14.38], [-6.36, 0.0, 14.38], [-7.42, 0.0, 15.88], [-7.42, 3.0, 15.88], [-5.3, 1.5, 17.38], [-5.3, 4.5, 17.38], [-8.48, 0.0, 17.38], [-6.36, 3.0, 17.38], [-7.42, 3.0, 18.88], [-7.42, 0.0, 18.88], [-5.3, 4.5, 20.38], [-5.3, 1.5, 20.38], [-8.48, 3.0, 20.38], [-6.36, 0.0, 20.38], [-7.42, 0.0, 21.88], [-7.42, 3.0, 21.88], [-5.3, 1.5, 23.38], [-5.3, 4.5, 23.38], [-8.48, 0.0, 23.38], [-6.36, 3.0, 23.38], [-7.42, 3.0, 24.87], [-7.42, 0.0, 24.87], [-5.29, 4.51, 26.4], [-5.3, 1.5, 26.4], [-8.45, 3.0, 26.37], [-6.38, 0.0, 26.4], [-7.46, 5.99, 27.92], [-7.37, 3.0, 27.83], [-5.27, 1.5, 29.2], [-5.27, 4.51, 29.2], [-8.55, 5.99, 29.39], [-6.33, 3.01, 29.31], [-7.87, 2.97, 30.47], [-2.42, 3.0, 7.73], [-0.88, 4.6, 8.55], [-0.88, 1.41, 8.54], [-4.19, 3.0, 8.38], [-1.99, 0.0, 8.41], [-3.1, 0.0, 9.86], [-3.32, 3.0, 10.05], [-1.0, 1.52, 11.4], [-1.0, 4.49, 11.4], [-4.19, 0.01, 11.36], [-2.09, 3.0, 11.43], [-3.18, 3.0, 12.88], [-3.18, 0.0, 12.88], [-1.06, 4.5, 14.38], [-1.06, 1.5, 14.38], [-4.24, 3.0, 14.38], [-2.12, 0.0, 14.38], [-3.18, 0.0, 15.88], [-3.18, 3.0, 15.88], [-1.06, 1.5, 17.38], [-1.06, 4.5, 17.38], [-4.24, 0.0, 17.38], [-2.12, 3.0, 17.38], [-3.18, 3.0, 18.88], [-3.18, 0.0, 18.88], [-1.06, 4.5, 20.38], [-1.06, 1.5, 20.38], [-4.24, 3.0, 20.38], [-2.12, 0.0, 20.38], [-3.18, 0.0, 21.88], [-3.18, 3.0, 21.88], [-1.06, 1.5, 23.38], [-1.06, 4.5, 23.38], [-4.24, 0.0, 23.38], [-2.12, 3.0, 23.38], [-3.18, 3.0, 24.87], [-3.18, 0.0, 24.87], [-1.11, 4.5, 26.32], [-1.11, 1.5, 26.32], [-4.22, 3.0, 26.4], [-2.19, 0.0, 26.42], [-3.24, 0.0, 27.95], [-3.19, 3.01, 27.94], [-1.1, 1.54, 29.11], [-1.11, 4.47, 29.11], [-4.23, 0.01, 29.53], [-2.14, 3.01, 29.46], [-2.52, 0.02, 30.55], [-10.9, 3.0, 7.73], [-9.35, 4.6, 8.55], [-9.36, 1.41, 8.54], [-12.67, 3.0, 8.38], [-10.47, 0.0, 8.41], [-11.58, 0.0, 9.86], [-11.8, 3.0, 10.05], [-9.48, 1.52, 11.4], [-9.48, 4.49, 11.4], [-12.67, 0.01, 11.36], [-10.57, 3.0, 11.43], [-11.66, 3.0, 12.88], [-11.66, 0.0, 12.88], [-9.54, 4.5, 14.38], [-9.54, 1.5, 14.38], [0.0, 3.0, 14.38], [-10.6, 0.0, 14.38], [-11.66, 0.0, 15.88], [-11.66, 3.0, 15.88], [-9.54, 1.5, 17.38], [-9.54, 4.5, 17.38], [0.0, 0.0, 17.38], [-10.6, 3.0, 17.38], [-11.66, 3.0, 18.88], [-11.66, 0.0, 18.88], [-9.54, 4.5, 20.38], [-9.54, 1.5, 20.38], [0.0, 3.0, 20.38], [-10.6, 0.0, 20.38], [-11.66, 0.0, 21.88], [-11.66, 3.0, 21.88], [-9.54, 1.5, 23.38], [-9.54, 4.5, 23.38], [0.0, 0.0, 23.38], [-10.6, 3.0, 23.38], [-11.66, 3.0, 24.87], [-11.66, 0.0, 24.87], [-9.49, 4.49, 26.31], [-9.48, 1.51, 26.31], [-0.04, 3.0, 26.33], [-10.49, 0.0, 26.25], [-11.64, 0.0, 27.65], [-11.7, 3.0, 27.84], [-9.62, 1.49, 29.18], [-9.62, 4.5, 29.18], [-0.08, 0.01, 29.03], [-10.69, 2.99, 29.35], [-11.59, 0.02, 30.47], [-2.36, 0.05, 52.76], [-4.62, 3.02, 52.76], [-6.67, 0.03, 52.76], [-4.87, 0.18, 52.62], [-2.12, 2.88, 52.62], [-2.27, 3.03, 49.85], [-4.71, 0.03, 49.86], [-6.67, 3.03, 49.93], [-4.86, 3.13, 49.94], [-2.13, 5.94, 49.94], [-2.29, 0.05, 46.93], [-4.69, 3.01, 46.93], [-6.67, 0.03, 46.93], [-4.86, 0.18, 46.93], [-2.12, 2.9, 46.93], [-2.29, 3.05, 43.99], [-4.69, 0.01, 44.0], [-6.67, 3.03, 44.0], [-4.86, 3.18, 43.99], [-2.12, 5.9, 43.99], [-2.29, 0.05, 41.06], [-4.69, 3.01, 41.06], [-6.67, 0.03, 41.06], [-4.86, 0.18, 41.06], [-2.12, 2.9, 41.06], [-2.29, 3.05, 38.12], [-4.69, 0.01, 38.12], [-6.67, 3.03, 38.12], [-4.86, 3.18, 38.12], [-2.12, 5.9, 38.12], [-2.27, 0.02, 35.2], [-4.64, 3.02, 35.3], [-6.67, 0.04, 35.19], [-4.86, 0.12, 35.24], [-2.03, 2.98, 35.2], [-2.43, 3.03, 32.13], [-4.86, 0.03, 32.39], [-6.59, 3.07, 32.48], [-4.83, 3.24, 32.67], [-2.22, 0.02, 32.4], [-8.72, 3.04, 52.76], [-10.98, 0.02, 52.76], [-0.31, 3.03, 52.76], [-11.22, 3.18, 52.62], [-8.48, 5.88, 52.62], [-8.63, 0.04, 49.85], [-11.07, 3.03, 49.86], [-0.31, 0.03, 49.93], [-11.22, 0.13, 49.94], [-8.48, 2.94, 49.94], [-8.65, 3.05, 46.93], [-11.05, 0.01, 46.93], [-0.31, 3.03, 46.93], [-11.22, 3.18, 46.93], [-8.48, 5.9, 46.93], [-8.65, 0.05, 43.99], [-11.05, 3.01, 44.0], [-0.31, 0.03, 44.0], [-11.22, 0.18, 43.99], [-8.48, 2.9, 43.99], [-8.65, 3.05, 41.06], [-11.05, 0.01, 41.06], [-0.31, 3.03, 41.06], [-11.22, 3.18, 41.06], [-8.48, 5.9, 41.06], [-8.65, 0.05, 38.12], [-11.05, 3.01, 38.12], [-0.31, 0.03, 38.12], [-11.22, 0.18, 38.12], [-8.48, 2.9, 38.12], [-8.61, 3.02, 35.13], [-11.04, 0.02, 35.13], [-0.24, 3.02, 35.09], [-11.14, 3.07, 35.03], [-8.47, 5.96, 35.08], [-8.65, 6.0, 32.08], [-11.04, 3.01, 32.03], [-0.4, 0.03, 32.36], [-11.25, 0.03, 32.3], [-8.44, 2.94, 32.27]], "largest_force_eV_per_A": 0.057}, "notes_on_the_results": {"warnings": ["Cu₂O's bare levels, and so the dipole, are those of its partly filled plane, and may be far from a real surface's. So may the line-up, where the crystals hardly bond.", "The joined cell has rearranged, moving an atom of Cu in Cu₂O by 3.0 Å, and another search could end elsewhere.", "Alone, the slab of Cu₂O has rearranged, moving an atom of Cu by 2.0 Å. Its bare levels are that slab's, and the work is measured against it."]}, "run_times": ["structure search with the learned potential PET-MAD and D3 (224 atoms): 559 s on 16 vCPUs (AMD EPYC).", "r²SCAN+rVV10 potentials and edges of a bulk crystal in our DFT code, 2 runs (5 to 6 atoms): 5 to 6 s each on 16 vCPUs (AMD EPYC).", "HSE06 band edges of a bulk crystal in our DFT code, 2 runs (5 to 6 atoms): 9 s each on 16 vCPUs (AMD EPYC, Intel Xeon).", "r²SCAN+rVV10 relaxation of a slab in our DFT code, 3 runs (80 to 224 atoms): 91 to 1,611 s each on 16 vCPUs (AMD EPYC, Intel Xeon).", "r²SCAN+rVV10 single point of a slab in our DFT code, 3 runs (80 to 224 atoms): 61 to 899 s each on 16 vCPUs (AMD EPYC)."]}